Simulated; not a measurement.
{"property": "how strain changes a point defect's energies", "host": "α-Al2O3", "formula": "Al2O3", "defect": "Co on a site of Al", "symbol": "Co_Al", "method": "Plane-wave PAW DFT, in a supercell of 190 sites with one k-point away from Γ, Gaussian smearing of 0.01 eV and no symmetry, at 0 K and without vibrations, dispersion or spin–orbit coupling. Each charge starts from its own lowest site, structure and spin, which a search of many sites, rebonded shapes and random moves had found in r²SCAN and HSE06, without strain. HSE06 relaxed the atoms to 0.005 eV/Å without strain, and to 0.01 at each strain of the series. DD-r²SCAN and r²SCAN each moved the atoms again, without strain. Each method has its own lattice and elastic constants, and its cutoff's middle is 510 eV in HSE06, 570 eV in DD-r²SCAN and 570 eV in r²SCAN. DD-r²SCAN is a dielectric-dependent global hybrid on r²SCAN, whose 32.2% of exact exchange is the inverse of r²SCAN's optical permittivity. G₀W₀ gives only the slope of the host's gap, on r²SCAN's orbitals and lattice and among 4×4×4 k-points. Each relaxed cell was searched for lower electronic states, with an open shell's net spin held. A strained one starts from the unstrained structure and magnetic order, so another form may come lower under strain. Dipoles come from the stress less the perfect supercell's, averaged over the defect's own symmetry. Charged formation energies have Kumagai and Oba's correction, with r²SCAN's static permittivity and its slope in the strain. Their dipoles take the band edge's own slope, in place of the program's estimated offset.", "known_error": "Against measurements, and as a share of their mean size, HSE06 missed the volumes of 12 dopants in Si, Ge, GaAs and diamond by 20% on average, the pressure shifts of 16 levels in Si, Ge, GaAs and InP by 19%, and the traceless dipoles of 6 defects in Si and diamond by 26%, with every clear sign right. Most of those levels' shifts are largely the band's own. No other host was checked, and so no oxide or nitride.", "definitions": "Strain and stress are positive in tension. The conventional cell's a lies along x and its b in the plane of x and y, and tensors are listed as xx, yy, zz, yz, xz and xy. The elastic dipole is minus the formation energy's slope in the strain, with the atoms' chemical potentials fixed. The relaxation volume is that energy's slope in the pressure, where 1 Å³ is 6.24 meV/GPa. It's the crystal's change of volume at a fixed number of sites. An atom's listed neighbours are only its nearest, and may leave out bonds that are over about a tenth longer. A charged defect's values depend on where its electrons go, and have the Fermi level tied to the valence band's top unless they name the conduction band. Where a strain splits either edge, dipoles and slopes take its mean, while the series takes the highest valence state and the lowest conduction one. Under biaxial strain the crystal is a film on the named plane with a free face, and under uniaxial stress a bar along the named direction with free sides, both by linear elasticity. The values hold only for the printed form and its copies under the host's symmetry. Any form on an unlike site or along an unlike bond wasn't strained, though it can lie close in energy and have slopes of the other sign.", "notes": ["By the search it can also take the charge -2, at which it wasn't strained.", "All the methods share a supercell and k-point that needn't have the host's symmetry. Where an unpaired electron has nearly equal orbitals to choose from, that can pick one or turn the dipole."], "host_crystal": {"space_group": "R-3c", "a_b_c_Å": {"HSE06": [4.753, 4.753, 12.98], "DD-r²SCAN": [4.719, 4.719, 12.89], "r²SCAN": [4.759, 4.759, 12.996]}, "volume_per_atom_Å3": {"HSE06": 8.46, "DD-r²SCAN": 8.29, "r²SCAN": 8.5}, "bulk_modulus_GPa": {"HSE06": 258, "DD-r²SCAN": 277, "r²SCAN": 255}, "elastic_constants_in_HSE06_GPa": {"C11": 500, "C12": 166, "C13": 121, "C14": 21, "C24": -21, "C33": 503, "C44": 150, "C56": 21, "C66": 167}, "band_gap_eV": {"HSE06": 8.17, "DD-r²SCAN": 10.51, "r²SCAN": 7.15}, "gap_under_pressure_meV_per_GPa": {"HSE06": 51.3, "DD-r²SCAN": 50.2, "r²SCAN": 49.6, "G₀W₀": 56.8}, "dipole_to_add_per_unit_charge_for_the_conduction_band_in_HSE06_eV": [17.6, 17.6, 5.3, 0.0, 0.0, 0.0]}, "states": [{"charge": 1, "net_spin_μB": 1, "structure_in_HSE06": {"point_group_within_0.04_Å": "3", "in_words": "One Co has 6 O at 1.85 to 1.90 Å and 1 Al at 2.63 Å, and lies on a site of Al, which in the perfect crystal has 6 neighbours at a mean 1.91 Å. The largest moments, in μB, are 1.04 on Co.", "nearest_atoms_Å": ["Co 0.00 0.00 0.00", "O -0.73 1.45 0.89", "O -0.89 -1.36 0.89", "O 1.62 -0.09 0.89", "O 0.73 -1.24 -1.23", "O -1.44 -0.01 -1.23", "O 0.71 1.25 -1.23", "Al 0.00 0.00 -2.63"]}, "Bader_charges_and_volumes_in_HSE06": "Co +1.75 e and 6.5 Å³; the perfect host's Al +2.59 e and 3.1 Å³; the perfect host's O -1.72 e and 12.0 Å³", "elastic_dipole_eV": {"HSE06": [-2.7, -2.7, 4.7, 0.0, 0.0, 0.0], "DD-r²SCAN": [-2.9, -2.9, 4.8, 0.0, 0.0, 0.0], "r²SCAN": [-2.2, -2.2, 5.2, 0.0, 0.0, 0.0]}, "relaxation_volume_Å3": {"HSE06": -0.1, "DD-r²SCAN": -0.1, "r²SCAN": 0.3}, "relaxation_volume_with_the_Fermi_level_at_the_conduction_band_Å3": {"HSE06": 8.2, "DD-r²SCAN": 8.0, "r²SCAN": 8.2}, "slopes_of_the_formation_energy": {"meV_per_%_of_biaxial_strain": {"(0 0 1)": {"HSE06": 78, "DD-r²SCAN": 80, "r²SCAN": 68}}, "meV_per_%_of_strain_under_uniaxial_stress": {"[1 0 0]": {"HSE06": 27, "DD-r²SCAN": 28, "r²SCAN": 24}}}}, {"charge": 0, "net_spin_μB": 0, "structure_in_HSE06": {"point_group_within_0.1_Å": "3", "in_words": "One Co has 6 O at 1.91 Å and 1 Al at 2.57 Å, and lies on a site of Al, which in the perfect crystal has 6 neighbours at a mean 1.91 Å.", "nearest_atoms_Å": ["Co 0.00 0.00 0.00", "O -0.73 1.50 0.93", "O -0.93 -1.39 0.93", "O 1.67 -0.11 0.93", "O 0.73 -1.26 -1.24", "O -1.46 0.00 -1.24", "O 0.72 1.26 -1.24", "Al 0.00 0.00 -2.57"]}, "Bader_charges_and_volumes_in_HSE06": "Co +1.54 e and 7.1 Å³", "elastic_dipole_eV": {"HSE06": [-0.1, -0.1, -0.2, 0.0, 0.0, 0.0], "DD-r²SCAN": [1.0, 1.0, 0.9, 0.0, 0.0, 0.0], "r²SCAN": [0.2, 0.2, 0.0, 0.0, 0.0, 0.0]}, "relaxation_volume_Å3": {"HSE06": -0.1, "DD-r²SCAN": 0.6, "r²SCAN": 0.1}, "slopes_of_the_formation_energy": {"meV_per_%_of_biaxial_strain": {"(0 0 1)": {"HSE06": 1, "DD-r²SCAN": -17, "r²SCAN": -4}}, "meV_per_%_of_strain_under_uniaxial_stress": {"[1 0 0]": {"HSE06": 0, "DD-r²SCAN": -6, "r²SCAN": -2}}}}, {"charge": -1, "net_spin_μB": 3, "structure_in_HSE06": {"point_group_within_0.04_Å": "3", "in_words": "One Co has 3 O at 1.96 Å, 3 O at 2.13 Å and 1 Al at 2.69 Å, and lies on a site of Al, which in the perfect crystal has 6 neighbours at a mean 1.91 Å. The largest moments, in μB, are 2.65 on Co.", "nearest_atoms_Å": ["Co 0.00 0.00 0.00", "O -0.79 1.62 0.78", "O -1.01 -1.49 0.78", "O 1.80 -0.13 0.78", "O 0.77 -1.30 -1.50", "O -1.51 -0.02 -1.50", "O 0.74 1.32 -1.50", "Al 0.00 0.00 -2.69"]}, "Bader_charges_and_volumes_in_HSE06": "Co +1.38 e and 8.3 Å³", "elastic_dipole_eV": {"HSE06": [12.8, 12.8, 2.9, 0.0, 0.0, 0.0], "DD-r²SCAN": [13.7, 13.7, 3.3, 0.0, 0.0, 0.0], "r²SCAN": [12.4, 12.4, 2.3, 0.0, 0.0, 0.0]}, "relaxation_volume_Å3": {"HSE06": 5.8, "DD-r²SCAN": 5.8, "r²SCAN": 5.5}, "relaxation_volume_with_the_Fermi_level_at_the_conduction_band_Å3": {"HSE06": -2.4, "DD-r²SCAN": -2.2, "r²SCAN": -2.4}, "slopes_of_the_formation_energy": {"meV_per_%_of_biaxial_strain": {"(0 0 1)": {"HSE06": -242, "DD-r²SCAN": -259, "r²SCAN": -237}}, "meV_per_%_of_strain_under_uniaxial_stress": {"[1 0 0]": {"HSE06": -85, "DD-r²SCAN": -91, "r²SCAN": -84}}}}], "levels": [{"transition": "(+1/0)", "above_the_valence_band_eV": {"HSE06": 1.12, "DD-r²SCAN": 1.71, "r²SCAN": 0.83}, "growth_of_its_distance_from_the_valence_band_meV_per_GPa": {"HSE06": 0, "DD-r²SCAN": 4, "r²SCAN": -1}, "growth_of_its_distance_from_the_conduction_band_meV_per_GPa": {"HSE06": 52, "DD-r²SCAN": 46, "r²SCAN": 51}}, {"transition": "(0/-1)", "above_the_valence_band_eV": {"HSE06": 3.23, "DD-r²SCAN": 3.83, "r²SCAN": 3.07}, "growth_of_its_distance_from_the_valence_band_meV_per_GPa": {"HSE06": 37, "DD-r²SCAN": 33, "r²SCAN": 34}, "growth_of_its_distance_from_the_conduction_band_meV_per_GPa": {"HSE06": 15, "DD-r²SCAN": 17, "r²SCAN": 16}}], "agreement_of_the_methods": "Each of the defect's volumes and slopes has 3 methods. Of the 12 that aren't close to zero, they differ on the sign of 2 (the biaxial slope for the charge 0 on (0 0 1) and the shift of (+1/0) from the valence band), and their range is a median 10% of the largest size. They agree on the order of the charges' volumes.", "series_in_HSE06": {"hydrostatic_pressure": {"volume_change_%": [-1.5, 0.0, 1.5], "pressure_GPa": [3.99, 0.0, -3.74], "band_gap_eV": [8.369, 8.17, 7.973], "charge_+1": {"change_in_formation_energy_meV": [0, 0, 1], "the_same_at_the_conduction_band_meV": [198, 0, -196], "mean_distance_from_Co_to_its_6_nearest_O_Å": [1.866, 1.874, 1.882]}, "charge_0": {"change_in_formation_energy_meV": [-2, 0, 2], "mean_distance_from_Co_to_its_6_nearest_O_Å": [1.903, 1.912, 1.921]}, "charge_-1": {"change_in_formation_energy_meV": [140, 0, -138], "mean_distance_from_Co_to_its_6_nearest_O_Å": [2.037, 2.048, 2.059]}, "(+1/0)_above_the_valence_band_eV": [1.122, 1.124, 1.125], "(0/-1)_above_the_valence_band_eV": [3.367, 3.225, 3.085]}, "biaxial_strain_on_(0 0 1)": {"strain_%": [-2.0, -1.0, 0.0, 1.0, 2.0], "stress_GPa": [-13.01, -6.29, 0.0, 5.88, 11.37], "volume_change_per_unit_strain": 1.52, "band_gap_eV": [8.594, 8.408, 8.17, 7.843, 7.519], "rise_of_the_valence_top_beyond_its_mean_slope_meV": [222, 88, 0, -2, -6], "charge_+1": {"change_in_formation_energy_meV": [58, 8, 0, 73, 139], "the_same_at_the_conduction_band_meV": [482, 246, 0, -254, -512], "mean_distance_from_Co_to_its_6_nearest_O_Å": [1.858, 1.866, 1.874, 1.883, 1.892]}, "charge_0": {"change_in_formation_energy_meV": [-11, -3, 0, -1, -6], "mean_distance_from_Co_to_its_6_nearest_O_Å": [1.893, 1.903, 1.912, 1.922, 1.931]}, "charge_-1": {"change_in_formation_energy_meV": [256, 153, 0, -241, -480], "mean_distance_from_Co_to_its_6_nearest_O_Å": [2.022, 2.035, 2.048, 2.061, 2.074]}, "(+1/0)_above_the_valence_band_eV": [1.054, 1.112, 1.124, 1.049, 0.978], "(0/-1)_above_the_valence_band_eV": [3.492, 3.381, 3.225, 2.985, 2.751]}, "uniaxial_stress_along_[1 0 0]": {"strain_%": [-1.0, 0.0, 1.0], "stress_GPa": [-4.3, 0.0, 4.23], "volume_change_per_unit_strain": 0.53, "band_gap_eV": [8.242, 8.17, 8.053], "rise_of_the_valence_top_beyond_its_mean_slope_meV": [40, 0, 0], "charge_+1": {"change_in_formation_energy_meV": [12, 0, 25], "the_same_at_the_conduction_band_meV": [84, 0, -92], "mean_distance_from_Co_to_its_6_nearest_O_Å": [1.871, 1.874, 1.877]}, "charge_0": {"change_in_formation_energy_meV": [0, 0, 0], "mean_distance_from_Co_to_its_6_nearest_O_Å": [1.909, 1.912, 1.915]}, "charge_-1": {"change_in_formation_energy_meV": [43, 0, -86], "mean_distance_from_Co_to_its_6_nearest_O_Å": [2.043, 2.048, 2.053]}, "(+1/0)_above_the_valence_band_eV": [1.111, 1.124, 1.099], "(0/-1)_above_the_valence_band_eV": [3.269, 3.225, 3.139]}}, "run_times": ["HSE06 relaxation and search for lower states of the perfect supercell, in the DFT code (190 atoms): 35 s on one H200.", "HSE06 relaxation and search for lower states, in the DFT code, 3 runs (190 atoms): 32 to 41 s each on one H200.", "HSE06 relaxations and searches for lower states under strain of the perfect supercell, in the DFT code (190 atoms): 43 s on one H100.", "HSE06 relaxations and searches for lower states under strain of the perfect supercell, in the DFT code, 2 runs (190 atoms): 41 to 74 s each on one H200.", "HSE06 relaxations and searches for lower states under strain, in the DFT code, 3 runs (190 atoms): 199 to 248 s each on one H200.", "DD-r²SCAN relaxation and search for lower states of the perfect supercell, in the DFT code (190 atoms): 36 s on one H200.", "DD-r²SCAN relaxation and search for lower states, in the DFT code, 3 runs (190 atoms): 57 to 135 s each on one H200.", "r²SCAN relaxation and search for lower states of the perfect supercell, in the DFT code (190 atoms): 118 s on 8 vCPUs (AMD EPYC).", "r²SCAN relaxation and search for lower states, in the DFT code, 3 runs (190 atoms): 427 to 2,157 s each on 8 vCPUs (Intel Xeon)."]}